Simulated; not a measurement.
{"property": "nucleation of a metal on a surface: a small cluster", "metal": "Rh", "atoms": 2, "substrate": "monolayer 1T-HfS₂", "series": ["Rh clusters on monolayer 1T-HfS₂, by the number of atoms", "Clusters of 2 atoms on monolayer 1T-HfS₂, by the metal", "Clusters of 2 Rh atoms, by the substrate"], "slab": "It's one free-standing layer. Its cell has 48 atoms.", "method": "Plane-wave PAW DFT, with a dipole correction, a 2×2 k-mesh and 0.03 eV of Gaussian smearing, from which the energies are extrapolated to none. r²SCAN+rVV10 (cutoff 450 eV) chose the structures. PBEsol (420 eV) and rev-vdW-DF2 (420 eV) relaxed those again wherever they give a value, with no wider search. Each of these has its own lattice constant. HSE06+D3(BJ) (420 eV) gives single points on r²SCAN+rVV10's structures. In the DFT code each final energy had a search for lower electronic states with collinear spins, which doesn't try every magnetic order. There is no spin–orbit, zero-point or thermal term, and no vibrations were calculated. The free atom is in each method's lowest state, which needn't be the real atom's.", "search": "The learned potentials PET-MAD-S v1.6.0 and PET-OMat-S v1.0.0 (with D3) and a third one relaxed 430 random, grown and altered starts, and any that split or came within 4.3 Å of its periodic image was dropped. r²SCAN+rVV10 at 450 eV on a 1×1 k-mesh shifted off Γ began to relax 7 of their low structures, and went on with 1, of which 1 had the full settings. A potential also chose some of the relaxations' steps, but every structure here ends on DFT's own forces (at most 0.06 eV/Å, or 0.08 in the other relaxed methods).", "definitions": "On the learned potentials most of this metal's clusters break bonds of this surface, so flat and heaped ones aren't compared. The energies are of the lowest structure that was met by relaxing clusters onto the surface, and include any reaction, so the binding against free atoms is only a lower bound. A positive binding is a gain.", "known_errors": "This method missed our own marks against measurements. In r²SCAN+rVV10, dimers' binding on metals had a median error of 47% (0.09 eV; always guessing the measured median gives 34%), too strong in 6 of 14, with the right sign in 10 of 11 changes over 0.1 eV. Lone atoms' binding, nearly all on metals, had a median error of 26% (0.53 eV; always guessing the measured median gives 15%), too strong in 21 of 26, with the right sign in 48 of 62 changes over 0.1 eV. Whether the flat cluster of six is the lower gave the observed wetting in 50 of 59 pairs, and wrongly said 'wets' in 9 and 'does not wet' in 0, while guessing that metals alone are wetted gets 50. No nitride, silica or passivated face was among these. A search of twice the effort from another seed, on 5 random pairs of this sort, ended over 0.1 eV lower for 3 of 10 structures and as much higher for 1 (by at most 0.6 eV, or 4% of that one's binding against free atoms).", "doubts": ["Some of these results are doubtful; see the notes after them."], "energies_eV": {"binding per atom, against lone adatoms": {"r²SCAN+rVV10": 0.63, "PBEsol": 0.58, "rev-vdW-DF2": 0.62, "HSE06+D3(BJ)": 0.53}, "energy per atom over the bulk metal": {"r²SCAN+rVV10": 0.96, "PBEsol": 0.64, "rev-vdW-DF2": 0.83}, "binding per atom, against free atoms": {"r²SCAN+rVV10": 4.83, "PBEsol": 6.03, "rev-vdW-DF2": 5.28, "HSE06+D3(BJ)": 4.47}}, "agreement_on_the_sign": {"binding per atom, against lone adatoms": "all 4 methods agree"}, "structures_in_r²SCAN+rVV10": {"surface_cell_ang": [[14.53, 0.0], [7.27, 12.59]], "lowest": {"shape": "a line", "distances_between_neighbours_ang": [2.65], "each_atom's_nearest_in_the_slab_ang": ["S 2.25, S 2.36, S 2.47", "S 2.25, S 2.36, S 2.47"], "heights_over_the_clean_slab's_highest_atom_but_H_ang": [0.35, 0.35], "slab_bonds_parted": {"Hf–S": 1}, "largest_move_of_a_slab_atom_but_H_ang": 1.08, "bader_charge_e": -0.23, "atoms'_Hirshfeld_moments_muB": [0.0, 0.0], "moment_of_the_cell_muB": 0.0, "highest_filled_and_lowest_empty_level_on_the_mesh_from_the_vacuum_eV": [-6.27, -4.9], "binding_within_the_cluster_lifted_off_and_frozen_eV": 1.93, "binding_of_that_frozen_cluster_to_the_slab_eV": 7.73, "distance_to_its_periodic_image_ang": 11.9, "atoms_from_its_middle_ang": ["Rh 0.66 -1.15 0.00", "Rh -0.66 1.15 0.00"], "nearest_slab_atoms_ang": ["S 1.55 0.89 0.34", "S -2.87 0.40 -0.41", "S -1.09 -2.68 -0.41", "S -1.03 3.58 -0.24", "S 2.59 -2.68 -0.24", "Hf 2.64 -0.54 -1.70", "Hf 0.85 2.55 -1.70", "Hf -1.03 -0.59 -2.05", "Hf -2.76 2.53 -1.80", "Hf 0.81 -3.65 -1.80", "S -0.95 1.58 -3.34", "S 0.89 -1.61 -3.33"]}}, "states_in_HSE06+D3(BJ)": {"lowest": {"moment_of_the_cell_muB": 0.0, "highest_filled_and_lowest_empty_level_on_the_mesh_from_the_vacuum_eV": [-6.63, -4.72]}, "clean slab": {"band_edges_from_the_vacuum_on_a_3x3_mesh_through_Gamma_eV": [-7.02, -4.89]}}, "lone_adatom": {"binding_against_the_free_atom_eV": {"r²SCAN+rVV10": 4.2, "PBEsol": 5.45, "rev-vdW-DF2": 4.66, "HSE06+D3(BJ)": 3.94}, "in_r²SCAN+rVV10": {"each_atom's_nearest_in_the_slab_ang": ["S 2.31, S 2.31, S 2.31"], "heights_over_the_clean_slab's_highest_atom_but_H_ang": [0.63], "largest_move_of_a_slab_atom_but_H_ang": 0.2, "bader_charge_e": 0.06, "atoms'_Hirshfeld_moments_muB": [0.7], "moment_of_the_cell_muB": 1.0, "highest_filled_and_lowest_empty_level_on_the_mesh_from_the_vacuum_eV": [-5.75, -5.53]}}, "free_atom's_unpaired_electrons": {"r²SCAN+rVV10": 3.0, "PBEsol": 3.0, "rev-vdW-DF2": 3.0, "HSE06+D3(BJ)": 3.0}, "bulk_metal_cohesive_energy_eV": {"r²SCAN+rVV10": 5.79, "PBEsol": 6.68, "rev-vdW-DF2": 6.11}, "clean_slab_in_r²SCAN+rVV10": {"band_edges_from_the_vacuum_on_a_3x3_mesh_through_Gamma_eV": [-6.71, -5.08]}, "notes_on_the_results": {"doubts": ["On the learned potentials, bonds of the slab parted under 78% of the clusters of four that were let down on it. Such structures are many, so a lower one may well have been missed, for the lone adatom too."]}, "run_times": ["relaxations with a learned potential, and not DFT, 3 runs (49 to 50 atoms): 4 to 10 s each on one shared H100.", "search for a cluster's structures on the learned potential PET-MAD-S v1.6.0, 2 runs (49 to 50 atoms): 174 to 422 s each on 8 vCPUs (AMD EPYC).", "search for a cluster's structures on the learned potential PET-OMat-S v1.0.0, 2 runs (49 to 50 atoms): 129 to 355 s each on 8 vCPUs (AMD EPYC).", "r²SCAN+rVV10 points of a first look at a cluster, in the DFT code, 7 runs (49 to 50 atoms): 159 to 661 s each on 8 vCPUs (AMD EPYC, Intel Xeon).", "r²SCAN+rVV10 points of a first look at a cluster (first steps chosen on PET-MAD-S v1.6.0, corrected to them), in the DFT code, 4 runs (49 to 50 atoms): 167 to 437 s each on 8 vCPUs (AMD EPYC, AMD EPYC 9755, Intel Xeon).", "r²SCAN+rVV10 points of a first look at a cluster (first steps chosen on PET-OMat-S v1.0.0, corrected to them), in the DFT code, 3 runs (49 to 50 atoms): 193 to 589 s each on 8 vCPUs (AMD EPYC, Intel Xeon).", "r²SCAN+rVV10 points that relax a cluster (first steps chosen on PET-OMat-S v1.0.0, corrected to them), in the DFT code (50 atoms): 61 s on 8 vCPUs (Intel Xeon).", "r²SCAN+rVV10 points that relax a cluster, with the search for lower states (first steps chosen on PET-OMat-S v1.0.0, corrected to them), in the DFT code (50 atoms): 623 s on 16 vCPUs (Intel Xeon).", "PBEsol points that relax a cluster, with the search for lower states (first steps chosen on PET-OMat-S v1.0.0, corrected to them), in the DFT code (50 atoms): 134 s on 16 vCPUs (AMD EPYC).", "rev-vdW-DF2 points that relax a cluster, with the search for lower states (first steps chosen on PET-OMat-S v1.0.0, corrected to them), in the DFT code (50 atoms): 201 s on 16 vCPUs (AMD EPYC 9755).", "HSE06+D3(BJ) single point of a cluster on its slab, with the search for lower states, in the DFT code, 2 runs (49 to 50 atoms): 1,446 to 1,971 s each on 32 vCPUs (AMD EPYC 9755, Intel Xeon).", "r²SCAN+rVV10 single points of a cluster lifted off its slab, with the search for lower states, in the DFT code (2 atoms): 822 s on 8 vCPUs (Intel Xeon).", "r²SCAN+rVV10 scan of a sheet's lattice constant in the DFT code (3 atoms): 15 s on 8 vCPUs (AMD EPYC).", "r²SCAN+rVV10 relaxation of a clean slab (48 atoms): 117 s on 16 vCPUs (AMD EPYC).", "test of whether clusters break a slab's bonds, on the learned potential PET-MAD-S v1.6.0 (52 atoms): 159 s on 4 vCPUs (AMD EPYC).", "test of whether clusters break a slab's bonds, on the learned potential PET-OMat-S v1.0.0 (52 atoms): 108 s on 4 vCPUs (AMD EPYC).", "drawing of a cluster's random starts, 5 runs (49 to 51 atoms): 2 to 4 s each on 4 vCPUs (AMD EPYC).", "r²SCAN+rVV10 points that relax a cluster (first steps chosen on PET-MAD-S v1.6.0, corrected to them), in the DFT code (49 atoms): 153 s on 8 vCPUs (Intel Xeon).", "r²SCAN+rVV10 points that relax a cluster, with the search for lower states (first steps chosen on PET-MAD-S v1.6.0, corrected to them), in the DFT code (49 atoms): 519 s on 16 vCPUs (AMD EPYC).", "PBEsol scan of a sheet's lattice constant in the DFT code (3 atoms): 12 s on 8 vCPUs (AMD EPYC).", "PBEsol relaxation of a clean slab, 2 runs (48 atoms): 10 to 64 s each on 16 vCPUs (AMD EPYC).", "PBEsol points that relax a cluster, with the search for lower states (first steps chosen on PET-MAD-S v1.6.0, corrected to them), in the DFT code (49 atoms): 151 s on 16 vCPUs (AMD EPYC).", "rev-vdW-DF2 scan of a sheet's lattice constant in the DFT code (3 atoms): 22 s on 8 vCPUs (AMD EPYC).", "rev-vdW-DF2 relaxation of a clean slab, 2 runs (48 atoms): 16 to 144 s each on 16 vCPUs (AMD EPYC).", "rev-vdW-DF2 points that relax a cluster, with the search for lower states (first steps chosen on PET-MAD-S v1.6.0, corrected to them), in the DFT code (49 atoms): 350 s on 16 vCPUs (AMD EPYC).", "r²SCAN+rVV10 single point of a clean slab, with the search for lower states, in the DFT code (48 atoms): 104 s on 16 vCPUs (AMD EPYC).", "r²SCAN+rVV10 states of a free atom in the DFT code (1 atoms): 35 s on 8 vCPUs (AMD EPYC).", "r²SCAN+rVV10 relaxation of a bulk metal in the DFT code (1 atoms): 9 s on 8 vCPUs (AMD EPYC).", "r²SCAN+rVV10 single point of a clean slab, for its band edges, in the DFT code (48 atoms): 10 s on one H200.", "PBEsol single point of a clean slab, with the search for lower states, in the DFT code (48 atoms): 49 s on 16 vCPUs (AMD EPYC).", "PBEsol states of a free atom in the DFT code (1 atoms): 15 s on 8 vCPUs (AMD EPYC).", "PBEsol relaxation of a bulk metal in the DFT code (1 atoms): 8 s on 8 vCPUs (AMD EPYC).", "rev-vdW-DF2 single point of a clean slab, with the search for lower states, in the DFT code (48 atoms): 61 s on 16 vCPUs (AMD EPYC).", "rev-vdW-DF2 states of a free atom in the DFT code (1 atoms): 26 s on 8 vCPUs (AMD EPYC).", "rev-vdW-DF2 relaxation of a bulk metal in the DFT code (1 atoms): 8 s on 8 vCPUs (AMD EPYC).", "HSE06+D3(BJ) single point of a clean slab, with the search for lower states, in the DFT code (48 atoms): 37 s on one H200.", "HSE06+D3(BJ) states of a free atom in the DFT code (1 atoms): 34 s on 8 vCPUs (AMD EPYC).", "HSE06+D3(BJ) single point of a clean slab, for its band edges, in the DFT code (48 atoms): 12 s on one H200."]}